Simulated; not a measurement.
{"material": "Pa-3 MgSe₂(110) on Ia-3 La₂O₃(110)", "family": "junctions of semiconductors and insulators", "design": {"substrate": "La2O3 Ia-3", "film": "MgSe2", "fit": 1}, "method": "One abrupt interface between two stoichiometric slabs in vacuum, at 0 K, with the film strained to the substrate. Indices are on the axes of each space group's standard setting. Each crystal was relaxed beforehand in r²SCAN+rVV10 in VASP. The learned potential PET-MAD ranked its faces and endings, and with D3 chose the arrangement, and but for magnetic metals and some other magnets set the film's thinning and inner displacements and each slab's far face, which DFT holds as they are. r²SCAN+rVV10 in our DFT code (PAW, 480 eV, dipole correction) relaxed up to 6 Å on each side of the interface, and the same atoms of each slab alone, for up to three pairs of endings. The values are those of the pair with the highest work of separation less the cost of its two cuts, which is the potential's less what the bare slabs gain in DFT. Band edges are those of the unstrained bulk crystals in HSE06, plus any spin–orbit shift from r²SCAN in VASP, lined up by the atoms' potentials in each slab's middle, and followed to the interface along any field there.", "check_against_measurements": {"summary": "The valence offsets were compared with published measurements on 103 pairs, whatever face was measured, and the conduction offsets on 40, many of them derived from measured gaps. They were 0.91 and 0.93 eV off (root mean square). Half of the valence offsets were within 0.38 eV, but 19 missed by over 1 eV, and the worst by 3.9 eV. Sorted afterwards, those with a face that is said to be made neutral by a partly filled plane, or with a warning of a field, did no better than predicting no change, and those with a gap of over 6 eV were about 1.2 eV off. The work and the dipole are unchecked. About a fifth of the library was added after this comparison: most of its magnets, ordered alloys and semimetals, every crystal of over 24 atoms, and those with Pr, Nd or a noble gas.", "properties": {"valence offset": {"bar": "missed, with a mean error in a change of 0.92 eV, against a bar of 0.35 and 1.76 for predicting no change", "least_change_taken_as_resolved": "0.95 eV"}, "conduction offset": {"bar": "missed, with a mean error in a change of 0.70 eV, against a bar of 0.35 and 1.42 for predicting no change", "least_change_taken_as_resolved": "0.95 eV"}}}, "warnings": ["Only those faces of La₂O₃ that have small cells were tried, so it may have one of lower energy.", "Nothing tests how far the two crystals would react in time, or whether this interface could be grown. Other faces, endings or oxygen contents can give very different values."], "caution": "Some of these results are doubtful; see the notes after them.", "substrate": {"formula": "La2O3", "space_group": "Ia-3", "lattice_lengths_A": [11.335, 11.335, 11.335], "face": "(110)", "cells_in_the_ending": 1, "outer_planes_before_relaxing": "LaO₃, La₃O₃ at 0.4 Å, La₃O₄ at 2.2 Å, LaO₂ at 2.5 Å", "on_the_relaxed_bare_face": "each element's outermost atom lies at a depth of 0.0 Å for O and 0.1 Å for La", "hse06_gap_eV": 4.91, "r2scan_rvv10_gap_without_spin_orbit_coupling_eV": 3.78, "spin_orbit_coupling_included": true, "bare_ionisation_energy_eV": 5.17, "bare_electron_affinity_eV": 0.26}, "film": {"formula": "MgSe2", "space_group": "Pa-3", "lattice_lengths_A": [6.441, 6.441, 6.441], "face": "(110)", "cells_in_the_ending": 1, "outer_planes_before_relaxing": "Se, Mg₂Se₂ at 1.0 Å, Se at 1.9 Å, Se at 2.3 Å", "on_the_relaxed_bare_face": "each element's outermost atom lies at a depth of 0.0 Å for Se and 1.4 Å for Mg", "note": "The lattice lengths are the unstrained crystal's, and the bare levels the strained film's.", "hse06_gap_eV": 2.67, "r2scan_rvv10_gap_without_spin_orbit_coupling_eV": 2.09, "spin_orbit_coupling_included": true, "bare_ionisation_energy_eV": 6.1, "bare_electron_affinity_eV": 3.44}, "fit": "3 cells of MgSe₂(110) on 2 of La₂O₃(110), with [1-11] along [001], in 181.7 Å² and 344 atoms; the film is strained by +1.6% and +1.6% in the plane and −0.9% along its normal", "values": {"valence_offset_eV": 1.1, "conduction_offset_eV": -1.15, "work_of_separation_J_per_m2": 0.81, "shortest_distance_across_A": 1.76, "interface_dipole_eV": 2.04, "alignment": "straddling (type I), with the lower conduction edge in MgSe₂ and the higher valence edge in MgSe₂"}, "standard_errors": {}, "definitions": {"valence_offset_eV": "The film's valence edge less the substrate's.", "conduction_offset_eV": "The film's conduction edge less the substrate's.", "work_of_separation_J_per_m2": "The energy to part the interface into two relaxed slabs, with the film still strained.", "shortest_distance_across_A": "The shortest distance between an atom of the substrate and one of the film.", "interface_dipole_eV": "How far joining raises the film's levels against the substrate's, from where a common vacuum level puts them."}, "search": ["the learned potential PET-MAD, with D3's dispersion, relaxed 64 placings of 2 pairs of endings, and has a work of separation of 1.00 J/m² for this one", "La₂O₃ ends, before relaxing and in one cell of its face, in LaO₃, La₃O₃ at 0.4 Å, La₃O₄ at 2.2 Å, LaO₂ at 2.5 Å", "MgSe₂ ends, before relaxing and in one cell of its face, in Se, Mg₂Se₂ at 1.0 Å, Se at 1.9 Å, Se at 2.3 Å"], "other_endings": ["in the same DFT with La₂O₃ ending in La₃O₄, LaO₂ at 0.4 Å, LaO₃ at 2.0 Å, La₃O₃ at 2.4 Å, which ranks 0.08 J/m² behind: valence offset +0.75 eV, conduction offset −1.50 eV, dipole +1.81 eV and work of separation 0.73 J/m², with a bare ionisation energy of 5.04 eV for La₂O₃ and Mg–O nearest across (its joined cell's furthest atom, of Se, moved 1.26 Å; less sure, for a rearranged joined cell and a rearranged bare slab)"], "bonding": "shortest distance across 1.76 Å (Se–O, the film's atom first); contacts within 1.17 times their covalent radii and 0.7 Å of both atoms' shortest: Se–O 0.6 per nm² at 1.76 Å, Mg–O 1.7 per nm² at 1.87–1.92 Å, Se–La 6.6 per nm² at 3.11–3.75 Å, Mg–La 0.6 per nm² at 3.91 Å", "structure": {"cell_A": [[6.544, 9.255, 0.0], [-13.088, 9.255, 0.0], [0.0, 0.0, 51.2]], "symbols": "La O O O La La O O O La O La O O La La O O La O La O O O La La O O O La O La O O La La O O La O La O O O La La O O O La O La O O La La O O La O La O O O La La O O O La O La O O La La O O La O La O O O La La O O O La O La O O La La O O La O La O O O La La O O O La O La O O La La O O La O La O O O La La O O O La O La O O La La O O La O La O O O La La O O O La O La O O La La O O La O La O O O La La O O O La O La O O La La O O La O La O O O La La O O O La O La O O La La O O La O Se Mg Mg Se Se Se Se Mg Mg Se Se Se Se Mg Mg Se Se Se Se Mg Mg Se Se Se Se Mg Mg Se Se Se Se Mg Mg Se Se Se Se Mg Mg Se Se Se Se Mg Mg Se Se Se Se Mg Mg Se Se Se Se Mg Mg Se Se Se Se Mg Mg Se Se Se Se Mg Mg Se Se Se Se Mg Mg Se Se Se Se Mg Mg Se Se Se Se Mg Mg Se Se Se Se Mg Mg Se Se Se Se Mg Mg Se Se Se Se Mg Mg Se Se Se Se Mg Mg Se Se Se Se Mg Mg Se Se Se Se Mg Mg Se Se Se Se Mg Mg Se Se Se Se Mg Mg Se Se Se Se Mg Mg Se Se Se", "substrate_atoms": 200, "positions_from_the_learned_potential_A": [[1.87, 5.61, 6.76], [5.87, 8.56, 6.85], [-7.52, 10.19, 6.81], [-8.88, 14.8, 6.94], [-8.38, 12.46, 7.0], [-1.84, 7.83, 6.96], [-6.15, 12.77, 7.25], [2.18, 3.46, 7.16], [-0.43, 5.98, 7.05], [-5.23, 10.53, 7.16], [-0.83, 9.18, 8.47], [4.75, 7.07, 8.55], [2.24, 6.88, 8.64], [-0.58, 2.4, 8.78], [-1.57, 4.6, 8.78], [-8.21, 9.25, 8.83], [-5.93, 16.08, 8.88], [-8.82, 11.6, 9.11], [-11.32, 11.45, 9.09], [-5.81, 9.37, 9.12], [-1.45, 7.96, 10.67], [-5.98, 12.73, 10.7], [-8.75, 15.23, 10.69], [-0.54, 5.66, 10.81], [1.82, 6.04, 10.87], [-4.75, 10.68, 10.87], [2.22, 3.69, 10.94], [0.87, 8.36, 11.0], [-12.2, 10.14, 11.02], [-8.35, 12.87, 11.07], [4.17, 9.25, 12.55], [-5.09, 14.01, 12.62], [-2.49, 7.17, 12.64], [-9.03, 11.27, 12.76], [4.91, 6.94, 12.85], [1.64, 2.31, 12.85], [-0.78, 2.61, 12.94], [2.49, 6.72, 13.06], [1.82, 9.12, 13.08], [-7.44, 13.89, 13.15], [-4.72, 10.28, 14.62], [2.38, 3.73, 14.69], [-0.9, 5.52, 14.71], [-12.05, 10.21, 14.78], [-1.82, 7.83, 14.85], [-8.37, 12.46, 14.85], [0.55, 8.24, 14.92], [5.5, 7.94, 14.99], [-7.1, 10.42, 15.01], [1.45, 5.92, 15.08], [-7.33, 13.81, 16.55], [1.45, 2.45, 16.63], [-4.31, 11.53, 16.64], [2.72, 7.07, 16.76], [-8.18, 9.25, 16.85], [-1.64, 4.63, 16.85], [-9.26, 11.44, 16.94], [-2.23, 6.98, 17.06], [-7.99, 16.06, 17.08], [0.78, 4.7, 17.15], [-7.99, 12.59, 18.63], [0.55, 8.09, 18.7], [-12.05, 10.57, 18.72], [-7.1, 10.27, 18.79], [-4.72, 10.68, 18.86], [1.82, 6.05, 18.86], [5.5, 8.3, 18.93], [-5.65, 12.99, 19.0], [-8.92, 14.78, 19.02], [-1.82, 8.23, 19.09], [0.92, 4.59, 20.56], [-8.37, 9.42, 20.68], [-9.02, 11.85, 20.65], [-5.76, 15.85, 20.74], [-11.45, 11.53, 20.97], [4.9, 6.95, 20.86], [2.48, 7.22, 20.87], [-4.11, 11.28, 21.08], [-1.41, 4.51, 21.06], [-10.71, 9.26, 21.02], [1.89, 5.67, 22.67], [5.59, 8.37, 22.7], [-7.52, 10.27, 22.76], [-8.75, 14.85, 22.67], [-8.33, 12.54, 22.86], [-1.77, 7.9, 22.88], [-5.99, 12.88, 23.05], [-10.69, 12.56, 23.06], [-0.57, 5.8, 23.07], [-5.03, 10.54, 23.32], [-0.89, 9.42, 24.36], [4.74, 7.2, 24.62], [2.42, 7.28, 24.15], [-0.3, 2.53, 24.27], [-4.99, 13.93, 24.89], [-8.25, 9.05, 24.76], [-6.12, 15.86, 24.59], [-9.23, 10.6, 26.08], [-11.2, 11.28, 25.06], [-5.92, 9.1, 24.83], [-1.4, 14.86, 6.76], [-3.95, 8.56, 6.85], [2.3, 10.19, 6.81], [-5.61, 5.54, 6.94], [1.44, 12.46, 7.0], [-5.11, 17.09, 6.96], [-2.88, 3.51, 7.25], [-1.09, 12.71, 7.16], [-3.7, 15.23, 7.05], [4.59, 10.53, 7.16], [-10.64, 9.18, 8.47], [-5.07, 7.07, 8.55], [-7.58, 6.88, 8.64], [-3.85, 11.66, 8.78], [-4.84, 13.86, 8.78], [1.6, 9.25, 8.83], [-2.66, 6.83, 8.88], [1.0, 11.6, 9.11], [-1.5, 11.45, 9.09], [4.0, 9.37, 9.12], [-4.72, 17.21, 10.67], [-2.71, 3.47, 10.7], [-5.48, 5.98, 10.69], [-3.82, 14.91, 10.81], [-7.99, 6.04, 10.87], [-1.47, 1.43, 10.87], [-1.05, 12.94, 10.94], [-8.95, 8.36, 11.0], [-2.39, 10.14, 11.02], [-5.08, 3.62, 11.07], [-5.65, 9.25, 12.55], [-1.82, 4.76, 12.62], [-5.76, 16.42, 12.64], [0.78, 11.27, 12.76], [-4.91, 6.94, 12.85], [-1.64, 11.57, 12.85], [-4.06, 11.86, 12.94], [-7.33, 6.72, 13.06], [-7.99, 9.12, 13.08], [-4.17, 4.64, 13.15], [-1.45, 1.02, 14.62], [-0.9, 12.98, 14.69], [-4.17, 14.77, 14.71], [-2.23, 10.21, 14.78], [-5.09, 17.09, 14.85], [1.45, 12.46, 14.85], [-9.27, 8.24, 14.92], [-4.31, 7.94, 14.99], [2.72, 10.42, 15.01], [-8.37, 5.92, 15.08], [-4.06, 4.56, 16.55], [-1.82, 11.7, 16.63], [-1.04, 2.27, 16.64], [-7.1, 7.07, 16.76], [1.64, 9.25, 16.85], [-4.91, 13.88, 16.85], [0.55, 11.44, 16.94], [-5.5, 16.24, 17.06], [-4.72, 6.81, 17.08], [-2.49, 13.95, 17.15], [-4.72, 3.34, 18.63], [-9.27, 8.09, 18.7], [-2.23, 10.57, 18.72], [2.72, 10.27, 18.79], [-1.45, 1.42, 18.86], [-7.99, 6.05, 18.86], [-4.31, 8.3, 18.93], [-2.38, 3.73, 19.0], [-5.65, 5.53, 19.02], [-11.64, 8.23, 19.09], [-2.44, 13.83, 20.47], [1.46, 9.38, 20.64], [0.71, 11.75, 20.53], [-2.46, 6.65, 20.74], [-1.67, 11.55, 20.87], [-4.9, 6.99, 20.9], [-7.31, 7.28, 20.9], [-0.79, 2.08, 21.02], [-4.75, 13.71, 21.14], [-0.92, 9.22, 21.15], [-1.47, 14.89, 22.57], [-4.05, 8.28, 22.8], [2.41, 10.18, 22.62], [-5.49, 5.62, 22.71], [1.51, 12.51, 22.77], [-5.11, 17.04, 22.87], [-2.66, 3.65, 22.88], [-0.99, 12.58, 22.89], [-3.85, 14.96, 23.04], [-1.8, 1.28, 23.1], [-10.53, 9.46, 23.93], [-5.17, 7.0, 24.68], [-7.64, 6.84, 24.4], [-3.6, 11.95, 24.55], [-1.46, 4.46, 24.72], [1.56, 9.32, 24.76], [-3.06, 6.0, 25.57], [1.02, 11.63, 24.73], [-1.32, 11.58, 24.93], [3.97, 9.53, 25.33], [-3.44, 12.82, 44.44], [-5.61, 17.59, 43.01], [-5.68, 12.88, 43.1], [-9.72, 7.31, 43.5], [4.93, 9.15, 43.44], [-8.41, 12.91, 42.63], [-4.96, 10.65, 42.09], [4.07, 5.95, 41.27], [-8.86, 10.53, 41.23], [-6.48, 16.09, 41.11], [-5.0, 14.23, 41.03], [-6.38, 10.54, 40.14], [-9.65, 8.23, 39.9], [-5.71, 12.85, 38.9], [-5.71, 17.48, 38.9], [-3.14, 11.89, 38.9], [-8.28, 13.82, 38.9], [4.8, 8.22, 37.93], [-5.02, 15.16, 37.61], [-8.99, 10.54, 36.64], [4.11, 5.91, 36.64], [-6.41, 11.5, 36.64], [-11.55, 9.57, 36.64], [-6.4, 15.17, 35.67], [-3.13, 12.86, 35.35], [-5.71, 17.48, 34.39], [-5.71, 12.85, 34.38], [-9.68, 7.26, 34.38], [4.8, 9.19, 34.39], [-8.29, 12.85, 33.42], [-5.02, 10.53, 33.1], [4.13, 5.93, 32.21], [-8.95, 10.55, 32.12], [-6.37, 16.17, 32.04], [-5.0, 14.22, 32.08], [-6.34, 10.59, 31.12], [-9.64, 8.33, 30.75], [-5.57, 13.11, 29.62], [-5.6, 17.34, 29.62], [-3.19, 12.04, 30.14], [-8.21, 13.8, 30.05], [4.78, 8.15, 28.89], [-4.93, 15.21, 28.11], [-8.44, 11.43, 27.55], [3.88, 5.81, 28.07], [-5.86, 11.62, 27.37], [-12.45, 9.29, 27.2], [-8.57, 13.71, 26.08], [-3.44, 3.57, 44.44], [-5.61, 8.33, 43.01], [0.87, 12.88, 43.1], [-3.17, 7.31, 43.5], [-8.16, 9.15, 43.44], [-1.87, 12.91, 42.63], [1.59, 10.65, 42.09], [-2.48, 15.2, 41.27], [-2.32, 10.53, 41.23], [-6.48, 6.84, 41.11], [-5.0, 4.98, 41.03], [0.17, 10.54, 40.14], [-3.11, 8.23, 39.9], [0.84, 12.85, 38.9], [-5.71, 8.22, 38.9], [-3.14, 2.63, 38.9], [-1.74, 13.82, 38.9], [-8.29, 8.22, 37.93], [-5.02, 5.91, 37.61], [-2.44, 10.54, 36.64], [-2.44, 15.17, 36.64], [0.13, 11.5, 36.64], [-5.01, 9.57, 36.64], [-6.4, 5.92, 35.67], [-3.13, 3.6, 35.35], [-5.71, 8.22, 34.39], [0.83, 12.85, 34.38], [-3.14, 7.26, 34.38], [-8.28, 9.19, 34.39], [-1.75, 12.85, 33.42], [1.52, 10.53, 33.1], [-2.44, 15.22, 32.19], [-2.44, 10.53, 32.23], [-6.4, 6.9, 32.12], [-5.0, 4.96, 32.18], [0.12, 10.51, 31.19], [-3.13, 8.2, 30.91], [0.94, 12.78, 29.97], [-5.66, 8.28, 29.85], [-3.16, 2.54, 29.72], [-1.59, 13.79, 30.14], [-8.18, 8.55, 28.86], [-5.23, 5.8, 28.59], [-2.33, 10.32, 28.5], [-2.43, 15.43, 28.3], [-0.03, 11.4, 27.86], [-4.62, 9.6, 27.66], [-6.87, 5.71, 26.82], [-9.99, 12.82, 44.44], [0.94, 8.33, 43.01], [0.87, 3.62, 43.1], [3.37, 7.31, 43.5], [-1.62, 9.15, 43.44], [-1.87, 3.65, 42.63], [-11.5, 10.65, 42.09], [-2.48, 5.95, 41.27], [4.22, 10.53, 41.23], [0.07, 6.84, 41.11], [1.55, 4.98, 41.03], [0.17, 1.28, 40.14], [3.43, 8.23, 39.9], [0.84, 3.6, 38.9], [0.83, 8.22, 38.9], [-9.68, 11.89, 38.9], [-1.74, 4.56, 38.9], [-1.75, 8.22, 37.93], [1.52, 5.91, 37.61], [4.1, 10.54, 36.64], [-2.44, 5.91, 36.64], [0.13, 2.25, 36.64], [1.54, 9.57, 36.64], [0.14, 5.92, 35.67], [-9.68, 12.86, 35.35], [0.84, 8.22, 34.39], [0.83, 3.6, 34.38], [3.41, 7.26, 34.38], [-1.74, 9.19, 34.39], [-1.75, 3.59, 33.42], [-11.56, 10.53, 33.1], [-2.45, 5.87, 32.12], [4.1, 10.55, 32.06], [0.1, 6.83, 32.19], [1.52, 4.91, 32.1], [0.17, 1.22, 31.12], [3.39, 8.16, 30.87], [0.67, 3.53, 29.87], [0.86, 8.15, 30.01], [-9.68, 11.92, 29.84], [-1.88, 4.54, 29.75], [-1.7, 7.92, 28.99], [1.34, 5.86, 28.62], [4.2, 10.09, 27.17], [-2.75, 6.03, 27.49], [-0.16, 2.28, 27.6], [1.5, 9.58, 27.87], [-0.01, 6.34, 26.74]], "relaxed_positions_A": [[1.87, 5.61, 6.76], [5.87, 8.56, 6.85], [-7.52, 10.19, 6.81], [-8.88, 14.8, 6.94], [-8.38, 12.46, 7.0], [-1.84, 7.83, 6.96], [-6.15, 12.77, 7.25], [2.18, 3.46, 7.16], [-0.43, 5.98, 7.05], [-5.23, 10.53, 7.16], [-0.83, 9.18, 8.47], [4.75, 7.07, 8.55], [2.24, 6.88, 8.64], [-0.58, 2.4, 8.78], [-1.57, 4.6, 8.78], [-8.21, 9.25, 8.83], [-5.93, 16.08, 8.88], [-8.82, 11.6, 9.11], [-11.32, 11.45, 9.09], [-5.81, 9.37, 9.12], [-1.45, 7.96, 10.67], [-5.98, 12.73, 10.7], [-8.75, 15.23, 10.69], [-0.54, 5.66, 10.81], [1.82, 6.04, 10.87], [-4.75, 10.68, 10.87], [2.22, 3.69, 10.94], [0.87, 8.36, 11.0], [-12.2, 10.14, 11.02], [-8.35, 12.87, 11.07], [4.17, 9.25, 12.55], [-5.09, 14.01, 12.62], [-2.49, 7.17, 12.64], [-9.03, 11.27, 12.76], [4.91, 6.94, 12.85], [1.64, 2.31, 12.85], [-0.78, 2.61, 12.94], [2.49, 6.72, 13.06], [1.82, 9.12, 13.08], [-7.44, 13.89, 13.15], [-4.72, 10.28, 14.62], [2.38, 3.73, 14.69], [-0.9, 5.52, 14.71], [-12.05, 10.21, 14.78], [-1.82, 7.83, 14.85], [-8.37, 12.46, 14.85], [0.55, 8.24, 14.92], [5.5, 7.94, 14.99], [-7.1, 10.42, 15.01], [1.45, 5.92, 15.08], [-7.33, 13.81, 16.55], [1.45, 2.45, 16.63], [-4.31, 11.53, 16.64], [2.72, 7.07, 16.76], [-8.18, 9.25, 16.85], [-1.64, 4.63, 16.85], [-9.26, 11.44, 16.94], [-2.23, 6.98, 17.06], [-7.99, 16.06, 17.08], [0.78, 4.7, 17.15], [-7.99, 12.59, 18.63], [0.55, 8.09, 18.7], [-12.05, 10.57, 18.72], [-7.1, 10.27, 18.79], [-4.72, 10.68, 18.86], [1.82, 6.05, 18.86], [5.5, 8.3, 18.93], [-5.65, 12.99, 19.0], [-8.92, 14.78, 19.02], [-1.82, 8.23, 19.09], [0.9, 4.59, 20.58], [-8.39, 9.42, 20.66], [-9.01, 11.83, 20.69], [-5.74, 15.84, 20.78], [-11.46, 11.52, 20.95], [4.9, 6.95, 20.83], [2.48, 7.23, 20.89], [-4.1, 11.27, 21.12], [-1.42, 4.49, 21.06], [-10.71, 9.24, 21.04], [1.89, 5.66, 22.66], [5.59, 8.37, 22.71], [-7.54, 10.23, 22.82], [-8.74, 14.84, 22.69], [-8.35, 12.53, 22.87], [-1.72, 7.87, 22.86], [-5.98, 12.85, 23.06], [-10.71, 12.54, 23.08], [-0.56, 5.79, 23.09], [-5.08, 10.51, 23.31], [-0.89, 9.38, 24.39], [4.71, 7.16, 24.59], [2.39, 7.25, 24.18], [-0.31, 2.51, 24.35], [-5.01, 13.9, 24.91], [-8.31, 9.02, 24.74], [-6.14, 15.81, 24.59], [-9.11, 10.59, 26.02], [-11.19, 11.31, 25.06], [-6.02, 8.97, 24.82], [-1.4, 14.86, 6.76], [-3.95, 8.56, 6.85], [2.3, 10.19, 6.81], [-5.61, 5.54, 6.94], [1.44, 12.46, 7.0], [-5.11, 17.09, 6.96], [-2.88, 3.51, 7.25], [-1.09, 12.71, 7.16], [-3.7, 15.23, 7.05], [4.59, 10.53, 7.16], [-10.64, 9.18, 8.47], [-5.07, 7.07, 8.55], [-7.58, 6.88, 8.64], [-3.85, 11.66, 8.78], [-4.84, 13.86, 8.78], [1.6, 9.25, 8.83], [-2.66, 6.83, 8.88], [1.0, 11.6, 9.11], [-1.5, 11.45, 9.09], [4.0, 9.37, 9.12], [-4.72, 17.21, 10.67], [-2.71, 3.47, 10.7], [-5.48, 5.98, 10.69], [-3.82, 14.91, 10.81], [-7.99, 6.04, 10.87], [-1.47, 1.43, 10.87], [-1.05, 12.94, 10.94], [-8.95, 8.36, 11.0], [-2.39, 10.14, 11.02], [-5.08, 3.62, 11.07], [-5.65, 9.25, 12.55], [-1.82, 4.76, 12.62], [-5.76, 16.42, 12.64], [0.78, 11.27, 12.76], [-4.91, 6.94, 12.85], [-1.64, 11.57, 12.85], [-4.06, 11.86, 12.94], [-7.33, 6.72, 13.06], [-7.99, 9.12, 13.08], [-4.17, 4.64, 13.15], [-1.45, 1.02, 14.62], [-0.9, 12.98, 14.69], [-4.17, 14.77, 14.71], [-2.23, 10.21, 14.78], [-5.09, 17.09, 14.85], [1.45, 12.46, 14.85], [-9.27, 8.24, 14.92], [-4.31, 7.94, 14.99], [2.72, 10.42, 15.01], [-8.37, 5.92, 15.08], [-4.06, 4.56, 16.55], [-1.82, 11.7, 16.63], [-1.04, 2.27, 16.64], [-7.1, 7.07, 16.76], [1.64, 9.25, 16.85], [-4.91, 13.88, 16.85], [0.55, 11.44, 16.94], [-5.5, 16.24, 17.06], [-4.72, 6.81, 17.08], [-2.49, 13.95, 17.15], [-4.72, 3.34, 18.63], [-9.27, 8.09, 18.7], [-2.23, 10.57, 18.72], [2.72, 10.27, 18.79], [-1.45, 1.42, 18.86], [-7.99, 6.05, 18.86], [-4.31, 8.3, 18.93], [-2.38, 3.73, 19.0], [-5.65, 5.53, 19.02], [-11.64, 8.23, 19.09], [-2.39, 13.88, 20.61], [1.47, 9.38, 20.63], [0.74, 11.77, 20.6], [-2.5, 6.65, 20.78], [-1.65, 11.54, 20.86], [-4.9, 6.97, 20.9], [-7.34, 7.25, 21.0], [-0.8, 2.08, 21.06], [-4.74, 13.7, 21.15], [-0.91, 9.23, 21.15], [-1.47, 14.86, 22.61], [-4.03, 8.24, 22.9], [2.39, 10.19, 22.67], [-5.56, 5.67, 22.86], [1.5, 12.5, 22.82], [-5.14, 17.04, 22.87], [-2.66, 3.66, 22.96], [-1.01, 12.61, 22.92], [-3.76, 15.02, 23.15], [-1.81, 1.27, 23.11], [-10.53, 9.46, 23.97], [-4.98, 6.99, 24.71], [-7.56, 6.51, 25.23], [-3.66, 11.89, 24.6], [-1.42, 4.46, 24.75], [1.57, 9.3, 24.78], [-3.01, 6.04, 25.6], [0.97, 11.61, 24.79], [-1.36, 11.5, 24.93], [3.97, 9.48, 25.33], [-3.52, 12.91, 44.47], [-5.68, 17.68, 43.04], [-5.75, 12.97, 43.13], [-9.79, 7.4, 43.53], [4.85, 9.24, 43.46], [-8.49, 13.0, 42.65], [-5.03, 10.74, 42.11], [3.99, 6.04, 41.3], [-8.94, 10.62, 41.25], [-6.55, 16.18, 41.14], [-5.07, 14.32, 41.06], [-6.45, 10.63, 40.17], [-9.73, 8.32, 39.92], [-5.78, 12.94, 38.92], [-5.79, 17.57, 38.92], [-3.21, 11.97, 38.92], [-8.36, 13.91, 38.93], [4.72, 8.31, 37.96], [-5.1, 15.25, 37.64], [-9.06, 10.63, 36.67], [4.03, 6.0, 36.67], [-6.49, 11.59, 36.67], [-11.63, 9.66, 36.67], [-6.48, 15.26, 35.7], [-3.21, 12.95, 35.38], [-5.78, 17.57, 34.41], [-5.79, 12.94, 34.41], [-9.76, 7.35, 34.41], [4.73, 9.28, 34.41], [-8.37, 12.94, 33.44], [-5.1, 10.62, 33.12], [4.03, 6.01, 32.21], [-9.03, 10.63, 32.12], [-6.45, 16.26, 32.08], [-5.08, 14.32, 32.12], [-6.42, 10.66, 31.13], [-9.73, 8.37, 30.74], [-5.69, 13.16, 29.69], [-5.73, 17.43, 29.66], [-3.28, 12.11, 30.12], [-8.32, 13.85, 30.06], [4.67, 8.21, 28.92], [-5.17, 15.27, 28.14], [-8.47, 11.51, 27.51], [3.77, 5.87, 28.07], [-5.9, 11.72, 27.4], [-12.45, 9.42, 27.28], [-8.77, 13.72, 26.09], [-3.52, 3.66, 44.47], [-5.68, 8.42, 43.04], [0.79, 12.97, 43.13], [-3.25, 7.4, 43.53], [-8.24, 9.24, 43.46], [-1.94, 13.0, 42.65], [1.51, 10.74, 42.11], [-2.55, 15.29, 41.3], [-2.4, 10.62, 41.25], [-6.55, 6.93, 41.14], [-5.07, 5.07, 41.06], [0.09, 10.63, 40.17], [-3.19, 8.32, 39.92], [0.76, 12.94, 38.92], [-5.79, 8.31, 38.92], [-3.21, 2.72, 38.92], [-1.82, 13.91, 38.93], [-8.37, 8.31, 37.96], [-5.1, 5.99, 37.64], [-2.52, 10.63, 36.67], [-2.51, 15.25, 36.67], [0.05, 11.59, 36.67], [-5.08, 9.66, 36.67], [-6.48, 6.0, 35.7], [-3.21, 3.69, 35.38], [-5.78, 8.31, 34.41], [0.76, 12.94, 34.41], [-3.21, 7.35, 34.41], [-8.36, 9.28, 34.41], [-1.82, 12.94, 33.44], [1.45, 10.62, 33.12], [-2.52, 15.3, 32.21], [-2.52, 10.61, 32.23], [-6.49, 6.99, 32.12], [-5.1, 5.05, 32.15], [0.04, 10.65, 31.21], [-3.25, 8.29, 30.91], [0.85, 12.92, 29.91], [-5.76, 8.34, 29.8], [-3.27, 2.65, 29.74], [-1.7, 13.88, 30.1], [-8.29, 8.58, 28.82], [-5.44, 5.95, 28.22], [-2.48, 10.34, 28.5], [-2.72, 15.51, 28.4], [-0.18, 11.46, 27.92], [-4.77, 9.64, 27.63], [-7.35, 5.42, 26.6], [-10.06, 12.91, 44.47], [0.86, 8.42, 43.04], [0.79, 3.71, 43.13], [3.29, 7.4, 43.53], [-1.69, 9.24, 43.46], [-1.94, 3.74, 42.65], [-11.58, 10.74, 42.11], [-2.55, 6.04, 41.3], [4.15, 10.62, 41.25], [-0.01, 6.93, 41.14], [1.47, 5.07, 41.06], [0.09, 1.37, 40.17], [3.36, 8.32, 39.92], [0.76, 3.69, 38.92], [0.76, 8.31, 38.92], [-9.76, 11.97, 38.92], [-1.82, 4.65, 38.93], [-1.82, 8.31, 37.96], [1.45, 5.99, 37.64], [4.03, 10.63, 36.67], [-2.51, 6.0, 36.67], [0.05, 2.34, 36.67], [1.46, 9.66, 36.67], [0.07, 6.0, 35.7], [-9.75, 12.95, 35.38], [0.76, 8.31, 34.41], [0.76, 3.68, 34.41], [3.33, 7.35, 34.41], [-1.82, 9.28, 34.41], [-1.82, 3.68, 33.44], [-11.64, 10.62, 33.12], [-2.54, 5.97, 32.13], [4.01, 10.64, 32.06], [0.02, 6.92, 32.21], [1.43, 5.01, 32.14], [0.09, 1.32, 31.15], [3.3, 8.26, 30.91], [0.61, 3.63, 29.89], [0.78, 8.29, 30.01], [-9.75, 11.96, 29.83], [-2.0, 4.67, 29.77], [-1.77, 7.98, 29.01], [1.27, 5.97, 28.7], [4.29, 10.11, 27.11], [-2.73, 6.09, 27.5], [-0.18, 2.42, 27.64], [1.46, 9.74, 27.88], [-0.06, 6.46, 26.8]], "largest_force_eV_per_A": 0.561}, "notes_on_the_results": {"warnings": ["The joined cell has rearranged, moving an atom of O in La₂O₃ by 1.4 Å and an atom of Se in MgSe₂ by 2.8 Å, and another search could end elsewhere.", "The crystals have begun to react or mix, and the values include that. These atoms have lost at least half of their shortest bonds to their own crystal, and are bonded to the other: 1 Se of MgSe₂ (from Se to La).", "Alone, the slab of MgSe₂ has rearranged, moving an atom of Se by 3.3 Å. Its bare levels are that slab's, and the work is measured against it.", "Relaxation hadn't settled in the joined cell (0.56 eV/Å)."]}, "run_times": ["structure search with the learned potential PET-MAD and D3 (344 atoms): 1,715 s on 16 vCPUs (AMD EPYC).", "r²SCAN+rVV10 potentials and edges of a bulk crystal in our DFT code, 2 runs (12 to 40 atoms): 12 to 14 s each on 16 vCPUs (AMD EPYC, Intel Xeon).", "HSE06 band edges of a bulk crystal in our DFT code (40 atoms): 18 s on 60 vCPUs (AMD EPYC).", "HSE06 band edges of a bulk crystal in our DFT code (12 atoms): 14 s on 16 vCPUs (AMD EPYC).", "r²SCAN+rVV10 relaxation of a slab in our DFT code, 4 runs (344 atoms): 2,332 to 4,427 s each on 60 vCPUs (AMD EPYC, Intel Xeon).", "r²SCAN+rVV10 single point of a slab in our DFT code, 2 runs (344 atoms): 486 to 557 s each on 60 vCPUs (AMD EPYC).", "r²SCAN+rVV10 relaxation of a slab in our DFT code, 3 runs (144 to 200 atoms): 397 to 618 s each on 16 vCPUs (AMD EPYC).", "r²SCAN+rVV10 single point of a slab in our DFT code, 3 runs (144 to 200 atoms): 209 to 301 s each on 16 vCPUs (AMD EPYC).", "r²SCAN+rVV10 relaxation of a slab in our DFT code, with no result as it stopped with an error, 8 runs: 144 to 208 s each on 16 vCPUs (AMD EPYC).", "r²SCAN+rVV10 single point of a slab in our DFT code, with no result as it stopped with an error, 4 runs: 140 to 192 s each on 16 vCPUs (AMD EPYC, Intel Xeon)."]}